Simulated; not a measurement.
{"series": "Diffusion of the Co vacancy along grain boundaries of CoSi (B20)", "what_changes": "the boundary", "about": "These values are gathered from the members' own records, and the series may have further members that aren't given here. A pair of members is compared in the methods that have both. The methods disagree on it if two put it in opposite orders, each by more than any stated margin, and it's otherwise too close to tell if one is within that margin. Signs are counted likewise. A percentage is null where the mean size is within the margin. Agreement between methods doesn't show that they're right.", "quantities": [{"quantity": "migration barrier in the easiest direction, in eV", "methods_and_checks": ["Each migration barrier counts from the lowest state in its own cell, so a boundary that binds the mover can have a higher one than the crystal and still carry more. A migration barrier leaves out the cost of forming the defect. Antisites weren't sought beside a guest, while one of the host's own defects stands for any small group that was found with that atom less or more. Too few measurements could be compared to pass or fail our migration barriers in conducting compounds. The mean error of r²SCAN was 1.56 eV for 3 loosely measured activation energies of guests in films of TiN (205% of their size, with all of ours too high). Such measurements disagree widely, and a film may have open gaps between its grains."], "members": [{"member": "(110) twin boundary"}, {"member": "Σ5 (210) twin boundary"}, {"member": "Σ3 (112) twin boundary"}, {"member": "Σ3 (111) twin boundary"}]}, {"quantity": "segregation energy of the lowest state, in eV (negative where it's bound)", "methods_and_checks": ["Each migration barrier counts from the lowest state in its own cell, so a boundary that binds the mover can have a higher one than the crystal and still carry more. A migration barrier leaves out the cost of forming the defect. Antisites weren't sought beside a guest, while one of the host's own defects stands for any small group that was found with that atom less or more. Too few measurements could be compared to pass or fail our migration barriers in conducting compounds. The mean error of r²SCAN was 1.56 eV for 3 loosely measured activation energies of guests in films of TiN (205% of their size, with all of ours too high). Such measurements disagree widely, and a film may have open gaps between its grains. "], "members": [{"member": "(110) twin boundary"}, {"member": "Σ5 (210) twin boundary"}, {"member": "Σ3 (112) twin boundary"}, {"member": "Σ3 (111) twin boundary"}]}, {"quantity": "migration barrier in the easiest direction less the perfect crystal's, in eV", "methods_and_checks": ["Each migration barrier counts from the lowest state in its own cell, so a boundary that binds the mover can have a higher one than the crystal and still carry more. A migration barrier leaves out the cost of forming the defect. Antisites weren't sought beside a guest, while one of the host's own defects stands for any small group that was found with that atom less or more. Too few measurements could be compared to pass or fail our migration barriers in conducting compounds. The mean error of r²SCAN was 1.56 eV for 3 loosely measured activation energies of guests in films of TiN (205% of their size, with all of ours too high). Such measurements disagree widely, and a film may have open gaps between its grains."], "members": [{"member": "(110) twin boundary"}, {"member": "Σ5 (210) twin boundary"}, {"member": "Σ3 (112) twin boundary"}, {"member": "Σ3 (111) twin boundary"}]}, {"quantity": "activation energy of that mover's dilute flux in the easiest direction less the perfect crystal's, in eV (with the segregation energy counted)", "methods_and_checks": ["Each migration barrier counts from the lowest state in its own cell, so a boundary that binds the mover can have a higher one than the crystal and still carry more. A migration barrier leaves out the cost of forming the defect. Antisites weren't sought beside a guest, while one of the host's own defects stands for any small group that was found with that atom less or more. Too few measurements could be compared to pass or fail our migration barriers in conducting compounds. The mean error of r²SCAN was 1.56 eV for 3 loosely measured activation energies of guests in films of TiN (205% of their size, with all of ours too high). Such measurements disagree widely, and a film may have open gaps between its grains. "], "members": [{"member": "(110) twin boundary"}, {"member": "Σ5 (210) twin boundary"}, {"member": "Σ3 (112) twin boundary"}, {"member": "Σ3 (111) twin boundary"}]}]}